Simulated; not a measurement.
{"formula": "Ba2Al2S5", "space_group": "C2/c", "property": "Bader charges", "method": {"name": "r²SCAN+rVV10, with Bader's analysis of the density", "program": "our DFT code", "known_error": "In our tests on over 100 crystals, our DFT code's and VASP's mean charges of an element differed by 0.01 e in the median, and by about 0.3 e at most, in perchlorates, where our DFT code's match a calculation with all the electrons."}, "notes": ["Sites are numbered by element in the order of the structure's list, and are given only where an element's atoms differ by 0.05 e or more.", "A Bader charge is not an oxidation state: in a salt it's usually smaller, and in an alloy it also counts how the atoms share the space.", "Our own script averages the atoms' charges, and gives any maximum of the density on a bond between two like atoms of a non-metal or metalloid to those atoms.", "The remaining notes are on the crystal's structure and ground state.", "The gap in r²SCAN+rVV10 is typically 20 to 30% too narrow, by our tests."], "structure": {"cell": {"a": 15.099, "b": 14.774, "c": 8.605, "beta": 106.38}, "sites": [["Ba", "8f", 0.1429, 0.0748, 0.1146], ["Ba", "8f", 0.1512, 0.3659, 0.3857], ["Al", "8f", 0.0725, 0.1988, 0.6222], ["Al", "8f", 0.1069, 0.3775, 0.9125], ["S", "4e", 0, 0.5307, 0.25], ["S", "4e", 0, 0.8989, 0.25], ["S", "8f", 0.0408, 0.2803, 0.0496], ["S", "8f", 0.1315, 0.1233, 0.4579], ["S", "8f", 0.1811, 0.2916, 0.768], ["S", "8f", 0.2135, 0.4559, 0.0902]], "relaxed_in": "r²SCAN+rVV10", "starting_structure": "a guess, made by putting other elements into another crystal's structure, and relaxing or resizing it with learned potentials"}, "values": {"mean_charges_e": {"Ba": 1.53, "Al": 2.35, "S": -1.55}, "charges_of_unlike_sites_e": {"S1": -1.58, "S2": -1.6, "S3": -1.58, "S4": -1.51, "S5": -1.58, "S6": -1.5}, "mean_basin_volumes_Å3": {"Ba": 26.9, "Al": 5.0, "S": 33.3}}, "ground_state": {"method": "r²SCAN+rVV10", "program": "our DFT code", "energy_above_hull_meV_per_atom": 0, "magnetic_order": "none"}, "run_times": {"this_property": ["Our DFT code, r²SCAN+rVV10 single point with Bader charges (36 atoms, 48 k-points): 33 s on 16 vCPUs (AMD EPYC)."]}}